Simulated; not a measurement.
{"formula": "ScGeF7", "space_group": "P2_1/m", "property": "effective masses", "method": {"name": "r²SCAN without spin–orbit coupling or phonons, as the bare bands' conductivity masses, averaged over each edge's carriers at 300 K", "program": "The DFT code and BoltzTraP2 26.3.1", "known_error": "We have no test on bands as narrow as its holes', whose masses depend strongly on the functional, and whose real carriers often hop as small polarons, while in our tests the electrons' masses of 12 semiconductors were 8% off HSE06's."}, "notes": ["A carrier's mass is the harmonic mean over directions.", "The distance to the next band is the least at one k-point, among the states within 0.1 eV of the edge.", "Coordinates of k are in the reciprocal axes of the conventional cell.", "The remaining notes are on the crystal's structure and ground state.", "The gap of a halide in r²SCAN is typically 25 to 35% too narrow, by our tests."], "structure": {"cell": {"a": 5.544, "b": 5.267, "c": 7.853, "beta": 107.21}, "sites": [["Sc", "2e", 0.125, 0.25, 0.2005], ["Ge", "2e", 0.3429, 0.25, 0.7299], ["F", "2a", 0, 0, 0], ["F", "2e", 0.2697, 0.25, 0.4923], ["F", "2e", 0.4185, 0.25, 0.9614], ["F", "4f", 0.1073, 0.0031, 0.7077], ["F", "4f", 0.4206, 0.5091, 0.266]], "relaxed_in": "r²SCAN", "starting_structure": "a guess, made by putting other elements into another crystal's structure, and relaxing or resizing it with learned potentials"}, "values": {"electron_mass_mₑ": 2.4, "electron_masses_by_direction_mₑ": {"along b": 1.5, "along a": 1.9, "normal to the ab plane": 30}, "electron_density_of_states_mass_mₑ": 3.4, "effective_density_of_conduction_states_at_300_K_per_cm3": 1.5e+20, "conduction_bottom_at": "zone-boundary point k = (0.5, 0, −0.5)", "distance_to_the_next_conduction_band_eV": 0.23, "hole_mass_mₑ": 5.8, "hole_masses_by_direction_mₑ": {"along b": 2.7, "at 4° from the normal to the bc plane": 8.9, "at 4° from c": 23}, "hole_density_of_states_mass_mₑ": 5.8, "effective_density_of_valence_states_at_300_K_per_cm3": 3.5e+20, "valence_top_at": "zone-boundary point k = (0, 0, 0.5)", "distance_to_the_next_valence_band_eV": 0.05}, "ground_state": {"method": "r²SCAN", "program": "dft", "energy_above_hull_meV_per_atom": 0, "magnetic_order": "none"}, "run_times": {"this_property": ["r²SCAN single point with band energies, 5 runs (18 atoms, 48 k-points): from 8 s (bands at 74 k-points) to 31 s (bands at 286 k-points) on 16 vCPUs (AMD EPYC), summing to 77 s.", "BoltzTraP2, band interpolation and Boltzmann transport (18 atoms, 8 bands, 495 irreducible k-points): 7 s on 4 vCPUs (AMD EPYC).", "Together these used 21 vCPU-minutes."]}}